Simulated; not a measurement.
{"material": "One layer of MoS₂ on one polar layer of CuGaP₂Se₆, in both of its polarities", "series": ["One layer of a semiconductor on one of CuGaP₂Se₆: the semiconductor, and with it the polar layer's strain changes", "One layer of MoS₂ on one polar layer: the polar layer, and with it that layer's strain changes"], "method": "Plane-wave PAW DFT in VASP, with static nuclei and a dipole correction, for a free-standing stack. It's relaxed in r²SCAN+rVV10 at 600 eV and 6×6 k-points, and again in each of rev-vdW-DF2 and optB86b-vdW, on that method's own lattice. The cell has 2×2 of the semiconductor, on its own lattice, over 1×1 of the polar layer, which is strained to fit it. Their lattices are 0° apart. HSE06-D3(BJ) gives single points on the r²SCAN+rVV10 structures, at 450 eV and 3×3 k-points. Levels are generalised Kohn–Sham ones, on the mesh and the lines of symmetry, or for HSE06 on its mesh and at the main method's edges and valleys. Spin–orbit coupling is left out unless it's named, and starts with spin were tried in r²SCAN+rVV10. Each layer's type of structure is assumed, and it may never have been made in that form. In each polarity, every registry in which the layers share a threefold axis was roughly relaxed in rev-vdW-DF2, with the semiconductor as it is and turned by 60°, and all methods take the lowest. No lower symmetry was tried. The FFT grids are set by hand, so that compared runs share them, and VASP warns wherever one is under its accurate size.", "definitions": "The binding energy is against the layers alone on the same lattice, per area of one interface, and a spacing is between the facing planes of atoms. The potential's step is the electrostatic potential in the vacuum above less that below, and so is positive where the dipole points up. An electron's vacuum level is that much higher below than above. The polarisation is the dipole per area, which is ε₀ times the step. The moved electrons are those that cross the middle of a gap as the layers are put together. A layer's edge is its highest filled or lowest empty state that lies mostly on its atoms, and is null if under 70% of that state does, if it may be a nearly free state, if the filled and empty bands cross, or if none was among the calculated bands.", "known_errors": ["These junctions weren't checked against measurements. The polar layer's strain moves its band edges, and a real junction would have a moiré in its place.", "These methods' gaps, HSE06's included, are usually under a free layer's quasiparticle gap, so they can close the gap, and move charge across it, where a real junction wouldn't."], "doubts": ["HSE06-D3(BJ)'s energy between the polarities is probably too large. In the first four junctions with Cu it was about twice r²SCAN+rVV10's, and nearly all from D3's pairwise term."], "layers_from_the_bottom": [{"layer": "CuGaP₂Se₆", "structure": "of CuInP₂S₆'s type", "r²SCAN+rVV10": {"own_lattice_constant_A": 6.317, "strain_percent": 0.4, "size_of_its_own_step_V": 0.358}}, {"layer": "MoS₂", "structure": "trigonal prismatic (H)", "r²SCAN+rVV10": {"own_lattice_constant_A": 3.171, "strain_percent": 0.0, "size_of_its_own_step_V": 0.0}}], "polarities": {"its dipole towards the semiconductor, which lies on its side with the Cu": {"binding_energy_meV_per_A2": {"r²SCAN+rVV10": 17.8}, "spacing_A": {"r²SCAN+rVV10": 3.37, "rev-vdW-DF2": 3.29, "optB86b-vdW": 3.29}, "potential's_step_V": {"r²SCAN+rVV10": 0.251, "rev-vdW-DF2": 0.164, "optB86b-vdW": 0.176, "HSE06-D3(BJ)": 0.292}, "electrons_moved_up_to_the_semiconductor_1e12_per_cm2": {"r²SCAN+rVV10": [3.85]}, "gap_eV": {"r²SCAN+rVV10": 1.312, "rev-vdW-DF2": 0.961, "rev-vdW-DF2 with spin–orbit coupling": 0.903, "optB86b-vdW": 0.98, "HSE06": 1.926}, "valence_and_conduction_edges_against_the_vacuum_above_eV": {"r²SCAN+rVV10": [-5.774, -4.461], "rev-vdW-DF2": [-5.708, -4.748], "rev-vdW-DF2 with spin–orbit coupling": [-5.644, -4.742], "optB86b-vdW": [-5.655, -4.675], "HSE06": [-6.138, -4.213]}, "their_places_in_the_common_cell's_folded_zone": {"r²SCAN+rVV10": ["Γ, with 99% and 1% on the layers from the bottom", "Γ, with 96% and 4% on the layers from the bottom"], "rev-vdW-DF2 with spin–orbit coupling": ["Γ, with 99% and 1% on the layers from the bottom", "Γ, with 93% and 7% on the layers from the bottom"], "HSE06": ["K, with 98% and 2% on the layers from the bottom", "K, with 0% and 100% on the layers from the bottom"]}, "alignment": {"r²SCAN+rVV10": "straddling, with the valence edge on the polar layer and the conduction edge on the polar layer", "rev-vdW-DF2": "straddling, with the valence edge on the polar layer and the conduction edge on the polar layer", "rev-vdW-DF2 with spin–orbit coupling": "straddling, with the valence edge on the polar layer and the conduction edge on the polar layer", "optB86b-vdW": "straddling, with the valence edge on the polar layer and the conduction edge on the polar layer", "HSE06": "staggered, with the valence edge on the polar layer and the conduction edge on the semiconductor"}, "semiconductor's_valence_and_conduction_edges_over_the_polar_layer's_eV": {"r²SCAN+rVV10": [-0.355, 0.077], "rev-vdW-DF2": [null, 0.337], "rev-vdW-DF2 with spin–orbit coupling": [-0.455, 0.324], "optB86b-vdW": [null, null], "HSE06": [-0.239, -0.024]}, "semiconductor's_edges_against_the_vacuum_below_the_polar_layer_eV": {"r²SCAN+rVV10": [-6.379, -4.635], "rev-vdW-DF2": [null, -4.575], "rev-vdW-DF2 with spin–orbit coupling": [-6.261, -4.579], "optB86b-vdW": [null, null], "HSE06": [-6.669, -4.505]}}, "its dipole away from the semiconductor, which lies on its side without the Cu": {"binding_energy_meV_per_A2": {"r²SCAN+rVV10": 16.28}, "spacing_A": {"r²SCAN+rVV10": 3.41, "rev-vdW-DF2": 3.34, "optB86b-vdW": 3.35}, "potential's_step_V": {"r²SCAN+rVV10": -0.427, "rev-vdW-DF2": -0.409, "optB86b-vdW": -0.404, "HSE06-D3(BJ)": -0.387}, "electrons_moved_up_to_the_semiconductor_1e12_per_cm2": {"r²SCAN+rVV10": [2.27]}, "gap_eV": {"r²SCAN+rVV10": 1.252, "rev-vdW-DF2": 0.886, "rev-vdW-DF2 with spin–orbit coupling": 0.829, "optB86b-vdW": 0.908, "HSE06": 1.833}, "valence_and_conduction_edges_against_the_vacuum_above_eV": {"r²SCAN+rVV10": [-6.045, -4.793], "rev-vdW-DF2": [-5.929, -5.043], "rev-vdW-DF2 with spin–orbit coupling": [-5.864, -5.035], "optB86b-vdW": [-5.872, -4.964], "HSE06": [-6.36, -4.527]}, "their_places_in_the_common_cell's_folded_zone": {"r²SCAN+rVV10": ["Γ, with 100% and 0% on the layers from the bottom", "Γ, with 97% and 3% on the layers from the bottom"], "rev-vdW-DF2 with spin–orbit coupling": ["Γ, with 100% and 0% on the layers from the bottom", "Γ, with 95% and 5% on the layers from the bottom"], "HSE06": ["Γ, with 5% and 95% on the layers from the bottom", "Γ, with 98% and 2% on the layers from the bottom"]}, "alignment": {"r²SCAN+rVV10": "straddling, with the valence edge on the polar layer and the conduction edge on the polar layer", "rev-vdW-DF2": "straddling, with the valence edge on the polar layer and the conduction edge on the polar layer", "rev-vdW-DF2 with spin–orbit coupling": "straddling, with the valence edge on the polar layer and the conduction edge on the polar layer", "optB86b-vdW": "straddling, with the valence edge on the polar layer and the conduction edge on the polar layer", "HSE06": "staggered, with the valence edge on the semiconductor and the conduction edge on the polar layer"}, "semiconductor's_valence_and_conduction_edges_over_the_polar_layer's_eV": {"r²SCAN+rVV10": [-0.065, 0.409], "rev-vdW-DF2": [-0.214, 0.633], "rev-vdW-DF2 with spin–orbit coupling": [-0.233, 0.62], "optB86b-vdW": [null, 0.609], "HSE06": [0.064, 0.314]}, "semiconductor's_edges_against_the_vacuum_below_the_polar_layer_eV": {"r²SCAN+rVV10": [-5.683, -3.957], "rev-vdW-DF2": [-5.735, -4.002], "rev-vdW-DF2 with spin–orbit coupling": [-5.689, -4.008], "optB86b-vdW": [null, -3.951], "HSE06": [-5.973, -3.825]}}}, "changes_as_the_dipole_turns_towards_the_semiconductor": {"energy_meV_per_A2": {"r²SCAN+rVV10": -1.51, "rev-vdW-DF2": -1.66, "optB86b-vdW": -1.68, "HSE06-D3(BJ)": -3.89}, "methods_agree_on_the_lower_polarity": "yes", "potential's_step_V": {"r²SCAN+rVV10": 0.678, "rev-vdW-DF2": 0.573, "optB86b-vdW": 0.579, "HSE06-D3(BJ)": 0.679}, "mean_electrostatic_potential_at_the_semiconductor's_atoms_over_the_polar_layer's_V": {"r²SCAN+rVV10": 0.306, "rev-vdW-DF2": 0.244, "rev-vdW-DF2 with spin–orbit coupling": 0.242, "optB86b-vdW": 0.247, "HSE06": 0.309}, "semiconductor's_valence_edge_over_the_polar_layer's_eV": {"r²SCAN+rVV10": -0.291, "rev-vdW-DF2 with spin–orbit coupling": -0.222, "HSE06": -0.303, "methods_agree_on_the_sign": "yes"}, "semiconductor's_conduction_edge_over_the_polar_layer's_eV": {"r²SCAN+rVV10": -0.332, "rev-vdW-DF2": -0.296, "rev-vdW-DF2 with spin–orbit coupling": -0.296, "HSE06": -0.338, "methods_agree_on_the_sign": "yes"}}, "r²SCAN+rVV10_structure_with_the_dipole_towards_the_semiconductor": {"cell_A": [[5.4927, -3.1712, 0.0], [5.4927, 3.1712, 0.0], [0.0, 0.0, 24.0]], "fractional_positions": {"Cu": "0.0000 0.0000 0.4217", "Ga": "0.3333 0.3333 0.3537", "P": "0.6667 0.6667 0.4103; 0.6667 0.6667 0.3175", "Se": "0.6247 0.0229 0.4356; 0.3366 0.0025 0.2937; 0.3524 0.6247 0.4356; 0.6610 0.3366 0.2937; 0.0229 0.3524 0.4356; 0.0025 0.6610 0.2937", "S": "0.8346 0.8320 0.5762; 0.8339 0.8328 0.7060; 0.8320 0.3334 0.5762; 0.8328 0.3333 0.7060; 0.3334 0.8346 0.5762; 0.3333 0.8339 0.7060; 0.3333 0.3333 0.5760; 0.3333 0.3333 0.7060", "Mo": "0.0000 0.0000 0.6411; 0.0001 0.4993 0.6411; 0.5006 0.0001 0.6411; 0.4993 0.5006 0.6411"}}, "run_times": ["r²SCAN+rVV10 relaxation in VASP, 2 runs (3 atoms): 91 to 117 s each on 8 vCPUs (AMD EPYC).", "r²SCAN+rVV10 relaxation in VASP, 3 runs (10 atoms): 1,620 to 1,694 s each on 16 vCPUs (AMD EPYC, Intel Xeon).", "rev-vdW-DF2 relaxation in VASP (3 atoms): 71 s on 8 vCPUs (AMD EPYC).", "rev-vdW-DF2 relaxation in VASP, 2 runs (10 atoms): 362 to 881 s each on 16 vCPUs (AMD EPYC).", "rev-vdW-DF2 relaxation in VASP, 14 runs (22 atoms): 298 to 897 s each on 32 vCPUs (AMD EPYC, Intel Xeon).", "r²SCAN+rVV10 relaxation in VASP, 2 runs (22 atoms): 664 to 1,202 s each on 32 vCPUs (AMD EPYC).", "r²SCAN+rVV10 single point and bands in VASP, 2 runs (22 atoms): 793 to 1,318 s each on 32 vCPUs (AMD EPYC).", "r²SCAN+rVV10 single points in VASP (12 atoms): 843 s on 16 vCPUs (Intel Xeon).", "rev-vdW-DF2 single point and bands in VASP, 2 runs (22 atoms): 1,131 to 1,194 s each on 32 vCPUs (AMD EPYC).", "rev-vdW-DF2 single point and bands with spin–orbit coupling in VASP, 2 runs (22 atoms): 3,820 to 3,961 s each on 32 vCPUs (AMD EPYC).", "rev-vdW-DF2 single points in VASP (12 atoms): 525 s on 8 vCPUs (AMD EPYC).", "optB86b-vdW relaxation in VASP (3 atoms): 59 s on 8 vCPUs (AMD EPYC).", "optB86b-vdW relaxation in VASP, 2 runs (10 atoms): 639 to 1,033 s each on 16 vCPUs (AMD EPYC).", "optB86b-vdW relaxation in VASP, 2 runs (22 atoms): 761 to 1,212 s each on 32 vCPUs (AMD EPYC, Intel Xeon).", "optB86b-vdW single point and bands in VASP, 2 runs (22 atoms): 1,000 to 1,341 s each on 32 vCPUs (AMD EPYC, Intel Xeon).", "optB86b-vdW single points in VASP (12 atoms): 523 s on 8 vCPUs (AMD EPYC).", "r²SCAN+rVV10 single points with spin in VASP, 2 runs (22 atoms): 2,969 to 3,283 s each on 32 vCPUs (AMD EPYC, Intel Xeon).", "r²SCAN+rVV10 single points of the layers, together and alone, in VASP, 2 runs (22 atoms): 908 to 1,030 s each on 32 vCPUs (AMD EPYC).", "HSE06-D3(BJ) single point in VASP, 2 runs (22 atoms): 1,008 to 1,179 s each on 32 vCPUs (AMD EPYC)."]}